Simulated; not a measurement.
{"series": "N replaced by 3 Br, on a rearranged form of bare β-Si₃N₄(0001)", "what_changes": "the coverage", "about": "These values are gathered from the members' own records, and the series may have further members that aren't given here. A pair of members is compared in the methods that have both. The methods disagree on it if two put it in opposite orders, each by more than any stated margin, and it's otherwise too close to tell if one is within that margin. Signs are counted likewise. A percentage is null where the mean size is within the margin. Agreement between methods doesn't show that they're right.", "quantities": [{"quantity": "the mean energy of N(surface) + 3 HBr(g) → 3 Br(surface) + NH₃(g), in eV", "methods_and_checks": ["r²SCAN+rVV10, on the lowest structures that a search on learned potentials and DFT's relaxations found. A mean or a change counts from the starting surface. RPBE, rev-vdW-DF2 and HSE06 are single points on the r²SCAN+rVV10 structures and lattice, and of those only rev-vdW-DF2 has dispersion. The cell keeps the untreated lattice, so a modified layer can be strained. Energies have no zero-point, thermal or spin–orbit terms, and none is a barrier. These values haven't been checked against measurements. The starting surface is a rearranged form, which a search with nothing added found below the surface as it was first made."], "members": [{"member": "0.7 per nm², or 1/3 for each (1×1) cell of the unreconstructed face", "note": "Back bonds broken in the cell, besides those of the atoms that were exchanged: 2. Added atoms that lie beneath a neighbour: 0. Atoms other than H, N, O, S and halogens that lie over 1.2 Å from the starting places that they best match: 1 Si (up to 1.5 Å). New bonds among the surface's own atoms: 1 Si–N.", "r²SCAN+rVV10": -6.45, "RPBE": -5.05, "rev-vdW-DF2": -5.75, "HSE06": -6.01}, {"member": "1.3 per nm², or 2/3 for each (1×1) cell of the unreconstructed face", "note": "Back bonds broken in the cell, besides those of the atoms that were exchanged: 5. Added atoms that lie beneath a neighbour: 0. Atoms other than H, N, O, S and halogens that lie over 1.2 Å from the starting places that they best match: 4 Si (up to 1.7 Å). New bonds among the surface's own atoms: 5 Si–N. These changes count from the rearranged start. Of the back bonds of the surface as it was first made it breaks fewer (4), so some may only undo that rearrangement.", "r²SCAN+rVV10": -7.18, "RPBE": -5.63, "rev-vdW-DF2": -6.54, "HSE06": -6.7}, {"member": "2.0 per nm², or 1 for each (1×1) cell of the unreconstructed face", "note": "Back bonds broken in the cell, besides those of the atoms that were exchanged: 9. Added atoms that lie beneath a neighbour: 0. Atoms other than H, N, O, S and halogens that lie over 1.2 Å from the starting places that they best match: 5 Si (up to 1.7 Å). New bonds among the surface's own atoms: 9 Si–N. These changes count from the rearranged start. Of the back bonds of the surface as it was first made it breaks fewer (6), so some may only undo that rearrangement.", "r²SCAN+rVV10": -7.42, "RPBE": -5.86, "rev-vdW-DF2": -6.85, "HSE06": -6.87}, {"member": "2.7 per nm², or 4/3 for each (1×1) cell of the unreconstructed face", "note": "Back bonds broken in the cell, besides those of the atoms that were exchanged: 6. Added atoms that lie beneath a neighbour: 0. Atoms other than H, N, O, S and halogens that lie over 1.2 Å from the starting places that they best match: 5 Si (up to 2.5 Å; 1 lifted by over 1.5 Å, and at most 1.9). New bonds among the surface's own atoms: 5 Si–N. These changes count from the rearranged start. Of the back bonds of the surface as it was first made it breaks fewer (4), so some may only undo that rearrangement.", "r²SCAN+rVV10": -5.04, "RPBE": -3.55, "rev-vdW-DF2": -4.56, "HSE06": -4.5}, {"member": "4.0 per nm², or 2 for each (1×1) cell of the unreconstructed face", "note": "Back bonds broken in the cell, besides those of the atoms that were exchanged: 5. Added atoms that lie beneath a neighbour: 0. Atoms other than H, N, O, S and halogens that lie over 1.2 Å from the starting places that they best match: 7 Si (up to 5.1 Å; 3 lifted by over 1.5 Å, and at most 3.6). New bonds among the surface's own atoms: 4 Si–N. These changes count from the rearranged start. Of the back bonds of the surface as it was first made it breaks fewer (3), so some may only undo that rearrangement.", "r²SCAN+rVV10": -3.23, "RPBE": -1.84, "rev-vdW-DF2": -2.89, "HSE06": -2.66}], "agreement": {"margin": 0.03, "all methods": {"on_each_member's_sign": {"agree": 5, "disagree": 0}, "on_each_pair's_order": {"agree": 10, "disagree": 0}}, "RPBE against r²SCAN+rVV10": {"on_each_member's_sign": {"agree": 5, "disagree": 0}, "on_each_pair's_order": {"agree": 10, "disagree": 0}, "mean_difference": 1.48, "mean_absolute_difference_as_percent_of_the_mean_size": 25.2, "mean_absolute_difference_in_changes_between_members_as_percent_of_their_mean_size": 4.7}, "rev-vdW-DF2 against r²SCAN+rVV10": {"on_each_member's_sign": {"agree": 5, "disagree": 0}, "on_each_pair's_order": {"agree": 10, "disagree": 0}, "mean_difference": 0.546, "mean_absolute_difference_as_percent_of_the_mean_size": 9.3, "mean_absolute_difference_in_changes_between_members_as_percent_of_their_mean_size": 8.4}, "HSE06 against r²SCAN+rVV10": {"on_each_member's_sign": {"agree": 5, "disagree": 0}, "on_each_pair's_order": {"agree": 10, "disagree": 0}, "mean_difference": 0.516, "mean_absolute_difference_as_percent_of_the_mean_size": 8.8, "mean_absolute_difference_in_changes_between_members_as_percent_of_their_mean_size": 3.1}}}, {"quantity": "the rise of the vacuum level over the slab's inside, in eV", "methods_and_checks": ["r²SCAN+rVV10, on the lowest structures that a search on learned potentials and DFT's relaxations found. A mean or a change counts from the starting surface. RPBE, rev-vdW-DF2 and HSE06 are single points on the r²SCAN+rVV10 structures and lattice, and of those only rev-vdW-DF2 has dispersion. The cell keeps the untreated lattice, so a modified layer can be strained. Energies have no zero-point, thermal or spin–orbit terms, and none is a barrier. These values haven't been checked against measurements. The starting surface is a rearranged form, which a search with nothing added found below the surface as it was first made. A rebuilt layer's shift of levels depends on the structure that its search ended in, which all the methods share. In 76 such layers a second search moved it by a mean 22% (0.24 eV) in r²SCAN+rVV10, and by up to 2 eV, with a change of sign. It moved 78 plain overlayers' shifts by a mean 4%, and seven of those by 0.05 to 0.5 eV."], "members": [{"member": "0.7 per nm², or 1/3 for each (1×1) cell of the unreconstructed face", "r²SCAN+rVV10": 0.16, "RPBE": 0.16, "rev-vdW-DF2": 0.12, "HSE06": 0.17}, {"member": "1.3 per nm², or 2/3 for each (1×1) cell of the unreconstructed face", "r²SCAN+rVV10": 0.23, "RPBE": 0.22, "rev-vdW-DF2": 0.16, "HSE06": 0.24}, {"member": "2.0 per nm², or 1 for each (1×1) cell of the unreconstructed face", "r²SCAN+rVV10": 0.27, "RPBE": 0.25, "rev-vdW-DF2": 0.18, "HSE06": 0.28}, {"member": "2.7 per nm², or 4/3 for each (1×1) cell of the unreconstructed face", "r²SCAN+rVV10": 0.03, "RPBE": 0.02, "rev-vdW-DF2": -0.05, "HSE06": 0.04}, {"member": "4.0 per nm², or 2 for each (1×1) cell of the unreconstructed face", "r²SCAN+rVV10": 0.22, "RPBE": 0.17, "rev-vdW-DF2": 0.11, "HSE06": 0.22}], "agreement": {"margin": 0.03, "all methods": {"on_each_member's_sign": {"agree": 4, "disagree": 1}, "on_each_pair's_order": {"agree": 7, "disagree": 0, "too_close_to_tell": 3}}, "RPBE against r²SCAN+rVV10": {"on_each_member's_sign": {"agree": 4, "disagree": 0, "too_close_to_tell": 1}, "on_each_pair's_order": {"agree": 7, "disagree": 0, "too_close_to_tell": 3}, "mean_difference": -0.018, "mean_absolute_difference_as_percent_of_the_mean_size": 9.9, "mean_absolute_difference_in_changes_between_members_as_percent_of_their_mean_size": 20.0}, "rev-vdW-DF2 against r²SCAN+rVV10": {"on_each_member's_sign": {"agree": 4, "disagree": 0, "too_close_to_tell": 1}, "on_each_pair's_order": {"agree": 7, "disagree": 0, "too_close_to_tell": 3}, "mean_difference": -0.078, "mean_absolute_difference_as_percent_of_the_mean_size": 42.9, "mean_absolute_difference_in_changes_between_members_as_percent_of_their_mean_size": 29.1}, "HSE06 against r²SCAN+rVV10": {"on_each_member's_sign": {"agree": 4, "disagree": 0, "too_close_to_tell": 1}, "on_each_pair's_order": {"agree": 9, "disagree": 0, "too_close_to_tell": 1}, "mean_difference": 0.008, "mean_absolute_difference_as_percent_of_the_mean_size": 4.4, "mean_absolute_difference_in_changes_between_members_as_percent_of_their_mean_size": 3.6}}}, {"quantity": "the energy to take off SiBr₄(g), in eV", "methods_and_checks": ["r²SCAN+rVV10. Each value is one local removal from the lowest structure that a search found, with ligands from within 5 Å. What stays behind was only relaxed, so a value is an upper bound, and can jump by several eV between members with the atom that was within reach and how well its hole heals. All the methods share those structures, so their agreement doesn't make such a jump a trend in etching. None has been checked against a measurement. RPBE, rev-vdW-DF2 and HSE06 are single points on the r²SCAN+rVV10 structures and lattice, and of those only rev-vdW-DF2 has dispersion. The cell keeps the untreated lattice, so a modified layer can be strained. Energies have no zero-point, thermal or spin–orbit terms, and none is a barrier."], "members": [{"member": "1.3 per nm², or 2/3 for each (1×1) cell of the unreconstructed face", "note": "Bonds cut: 3 Si–N and 3 Si–Br. It had 1 of its 4 ligands, and took 3 from other atoms.", "r²SCAN+rVV10": 9.87, "RPBE": 7.36, "rev-vdW-DF2": 9.17, "HSE06": 9.11}, {"member": "2.0 per nm², or 1 for each (1×1) cell of the unreconstructed face", "note": "Bonds cut: 3 Si–N and 3 Si–Br. It had 1 of its 4 ligands, and took 3 from other atoms.", "r²SCAN+rVV10": 9.57, "RPBE": 6.88, "rev-vdW-DF2": 8.84, "HSE06": 8.61}, {"member": "2.7 per nm², or 4/3 for each (1×1) cell of the unreconstructed face", "note": "Bonds cut: 1 Si–N and 1 Si–Br. It had 3 of its 4 ligands, and took 1 from other atoms.", "r²SCAN+rVV10": 2.59, "RPBE": 0.16, "rev-vdW-DF2": 2.29, "HSE06": 1.51}, {"member": "4.0 per nm², or 2 for each (1×1) cell of the unreconstructed face", "note": "Bonds cut: 1 Si–N and 1 Si–Br. It had 3 of its 4 ligands, and took 1 from other atoms.", "r²SCAN+rVV10": 1.83, "RPBE": -0.9, "rev-vdW-DF2": 1.57, "HSE06": 0.53}], "agreement": {"margin": 0.03, "all methods": {"on_each_member's_sign": {"agree": 3, "disagree": 1}, "on_each_pair's_order": {"agree": 6, "disagree": 0}}, "RPBE against r²SCAN+rVV10": {"on_each_member's_sign": {"agree": 3, "disagree": 1}, "on_each_pair's_order": {"agree": 6, "disagree": 0}, "mean_difference": -2.59, "mean_absolute_difference_as_percent_of_the_mean_size": 43.4, "mean_absolute_difference_in_changes_between_members_as_percent_of_their_mean_size": 3.5}, "rev-vdW-DF2 against r²SCAN+rVV10": {"on_each_member's_sign": {"agree": 4, "disagree": 0}, "on_each_pair's_order": {"agree": 6, "disagree": 0}, "mean_difference": -0.497, "mean_absolute_difference_as_percent_of_the_mean_size": 8.3, "mean_absolute_difference_in_changes_between_members_as_percent_of_their_mean_size": 5.8}, "HSE06 against r²SCAN+rVV10": {"on_each_member's_sign": {"agree": 4, "disagree": 0}, "on_each_pair's_order": {"agree": 6, "disagree": 0}, "mean_difference": -1.03, "mean_absolute_difference_as_percent_of_the_mean_size": 17.2, "mean_absolute_difference_in_changes_between_members_as_percent_of_their_mean_size": 5.6}}}]}